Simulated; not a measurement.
{"material": "P4₂/mnm IrO₂(110) on P-3m1 GeSb₄Te₇(0001)", "family": "metals on semiconductors and insulators", "design": {"substrate": "GeSb4Te7", "film": "IrO2", "fit": 1}, "method": "Our DFT code. r²SCAN+rVV10 with PAW at 480 eV and a dipole correction, on two stoichiometric slabs that meet at one interface, in vacuum. A metal's slab is about 12 Å thick, and another's about 18 to 22 Å, or less in the densest crystals. The learned potential PET-MAD, with D3, thins the strained film, relaxes each slab's far face, and searches the placings of a few stored endings. It moves a magnetic metal, and some other magnets, only as a whole, and those thin as a usual metal does. For up to three pairs of endings, DFT then relaxes up to 6 Å on each side of the interface, with the rest of the film rigid, and the same atoms of each slab alone. The values are those of the pair with the highest work of separation less the cost of its two cuts, which is the potential's less what the bare slabs gain in DFT. Band edges are the unstrained bulk crystals' in HSE06, plus spin–orbit shifts from r²SCAN in VASP where an element is as heavy as Cu (in a magnet, only with Se, Br, Te or I). They are lined up by the atoms' potentials in each slab's middle, and followed to the interface along any field there. Where a metal's carriers enter r²SCAN's own bands, they are read just behind the relaxed atoms. The crystals were relaxed once beforehand in VASP's r²SCAN+rVV10, and PET-MAD ranked their faces.", "check_against_measurements": {"summary": "The barriers were compared with published measurements on 249 pairs, whatever face was measured and with a pair's two barriers related by its measured gap, and were 0.45 eV off for electrons and 0.53 for holes (root mean square), with the largest misses on wide gaps. Their differences between two substrates under one metal beat predicting none, though for electrons only narrowly without the gaps of over 5 eV, but those between two metals on one substrate didn't: they were 0.44 eV off against 0.38, though 70% of those measured at 0.2 eV or more had the right sign. The works were compared with those of 62 pairs, mostly from liquid drops on ceramics or glass and then raised by 28% (the median by which the solid metals' calculated surface energies exceed their liquids' measured surface tensions), and were 0.76 J/m² too high on average, most of all on nitrides, SiC and diamond, and their differences were worse than predicting none (1.04 against 0.54 J/m²). The dipole is unchecked. Where two metals' barriers were calculated to differ by 0.65 eV or more, the measured difference was typically a third of that, so a ranking of metals is the calculation's, and may not hold in real contacts. The 25 electron barriers that were calculated at 0.6 eV or less, with 1.5 eV or more for holes, were 0.5 eV too low on average. About a fifth of the library was added after this comparison: most of its magnets, ordered alloys and semimetals, every crystal of over 24 atoms, and those with Pr, Nd or a noble gas. Eleven electron barriers with those metals, seven of them Cr's, were then 0.77 eV off, or 0.43 without Cr on BN, which was 2.2 eV too low. Three more were stopped unfinished.", "properties": {"electron barrier": {"bar": "missed, with an error in a change of substrate of 0.63 eV, against a bar of 0.40 and 1.31 for predicting no change", "least_change_taken_as_resolved": "0.65 eV"}, "hole barrier": {"bar": "missed, with an error in a change of substrate of 0.80 eV, against a bar of 0.40 and 1.71 for predicting no change", "least_change_taken_as_resolved": "0.8 eV"}}, "failed": {"a barrier's change between two metals on one substrate": "an error of 0.44 eV, against a bar of 0.40 and 0.38 for predicting no change", "work of separation": "an error in a change of 1.04 J/m², against a bar of 0.45 and 0.54 for predicting no change"}}, "known_limit": "Against measurements of liquid metals on crystals with a gap, this method's works of separation did worse than predicting no change. They are those of ideal, clean faces, and can be many times the measured ones, above all on diamond, SiC and nitrides.", "no_result": "The band edges of bulk GeSb₄Te₇ couldn't be calculated, so no DFT was run on the interface. The electrons did not reach self-consistency.", "run_times": ["r²SCAN+rVV10 potentials and edges of a bulk crystal in our DFT code (12 atoms): 17 s on 16 vCPUs (AMD EPYC).", "HSE06 band edges of a bulk crystal in our DFT code (12 atoms): 36 s on 16 vCPUs (AMD EPYC).", "a step, with no result: 393 s on 16 vCPUs (AMD EPYC).", "structure search with the learned potential PET-MAD and D3 (192 atoms): 403 s on 16 vCPUs (AMD EPYC)."]}